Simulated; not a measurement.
{"material": "R-3m AgInO₂(11-20) on R-3m NiBr₂(0001)", "family": "junctions of semiconductors and insulators", "design": {"substrate": "NiBr2", "film": "AgInO2", "fit": 1}, "method": "One abrupt interface between two stoichiometric slabs in vacuum, at 0 K, with the film strained to the substrate. Indices are on the axes of each space group's standard setting. Each crystal was relaxed beforehand in r²SCAN+rVV10 in VASP. The learned potential PET-MAD ranked its faces and endings, and with D3 chose the arrangement, and but for magnetic metals and some other magnets set the film's thinning and inner displacements and each slab's far face, which DFT holds as they are. r²SCAN+rVV10 in our DFT code (PAW, 480 eV, dipole correction) relaxed up to 6 Å on each side of the interface, and the same atoms of each slab alone, for up to three pairs of endings. The values are those of the pair with the highest work of separation less the cost of its two cuts, which is the potential's less what the bare slabs gain in DFT. Band edges are those of the unstrained bulk crystals in HSE06, plus any spin–orbit shift from r²SCAN in VASP, lined up by the atoms' potentials in each slab's middle, and followed to the interface along any field there.", "check_against_measurements": {"summary": "The valence offsets were compared with published measurements on 103 pairs, whatever face was measured, and the conduction offsets on 40, many of them derived from measured gaps. They were 0.91 and 0.93 eV off (root mean square). Half of the valence offsets were within 0.38 eV, but 19 missed by over 1 eV, and the worst by 3.9 eV. Sorted afterwards, those with a face that is said to be made neutral by a partly filled plane, or with a warning of a field, did no better than predicting no change, and those with a gap of over 6 eV were about 1.2 eV off. The work and the dipole are unchecked. About a fifth of the library was added after this comparison: most of its magnets, ordered alloys and semimetals, every crystal of over 24 atoms, and those with Pr, Nd or a noble gas.", "properties": {"valence offset": {"bar": "missed, with a mean error in a change of 0.92 eV, against a bar of 0.35 and 1.76 for predicting no change", "least_change_taken_as_resolved": "0.95 eV"}, "conduction offset": {"bar": "missed, with a mean error in a change of 0.70 eV, against a bar of 0.35 and 1.42 for predicting no change", "least_change_taken_as_resolved": "0.95 eV"}}}, "known_limit": "Our DFT code often warns that a k-mesh, which is shifted off Γ, lacks the crystal's symmetry. For 107 bulk crystals with that warning, the HSE06 gaps were within 0.1 eV of VASP's. Its effect on the slabs is untested.", "warnings": ["HSE06 can miss a magnet's gap by over 1 eV. It makes those of iron(III)'s and chromium(III)'s oxides too wide, and those of manganese(II)'s compounds too narrow.", "Nothing tests how far the two crystals would react in time, or whether this interface could be grown. Other faces, endings or oxygen contents can give very different values."], "substrate": {"formula": "NiBr2", "space_group": "R-3m", "lattice_lengths_A": [3.643, 3.643, 18.213], "face": "(0001)", "cells_in_the_ending": 1, "outer_planes_before_relaxing": "Br, Ni at 1.4 Å, Br at 2.8 Å", "on_the_relaxed_bare_face": "each element's outermost atom lies at a depth of 0.0 Å for Br and 1.4 Å for Ni", "hse06_gap_eV": 3.28, "r2scan_rvv10_gap_without_spin_orbit_coupling_eV": 1.82, "spin_orbit_coupling_included": true, "bare_ionisation_energy_eV": 7.15, "bare_electron_affinity_eV": 3.87}, "film": {"formula": "AgInO2", "space_group": "R-3m", "lattice_lengths_A": [3.275, 3.275, 18.912], "face": "(11-20)", "cells_in_the_ending": 1, "outer_planes_before_relaxing": "AgInO₂, AgInO₂ at 1.6 Å", "on_the_relaxed_bare_face": "each element's outermost atom lies at a depth of 0.0 Å for O, 0.1 Å for In and 0.2 Å for Ag", "note": "The lattice lengths are the unstrained crystal's, and the bare levels the strained film's.", "hse06_gap_eV": 1.62, "r2scan_rvv10_gap_without_spin_orbit_coupling_eV": 0.7, "spin_orbit_coupling_included": true, "bare_ionisation_energy_eV": 5.85, "bare_electron_affinity_eV": 4.23}, "fit": "2 cells of AgInO₂(11-20) on 6 of NiBr₂(0001), with [2-201] along [11-20], in 69.0 Å² and 166 atoms; the film is strained by +0.1% and −3.7% in the plane and +1.7% along its normal", "values": {"valence_offset_eV": 1.35, "conduction_offset_eV": -0.31, "work_of_separation_J_per_m2": 0.35, "shortest_distance_across_A": 3.14, "interface_dipole_eV": 0.05, "alignment": "straddling (type I), with the lower conduction edge in AgInO₂ and the higher valence edge in AgInO₂"}, "standard_errors": {}, "definitions": {"valence_offset_eV": "The film's valence edge less the substrate's.", "conduction_offset_eV": "The film's conduction edge less the substrate's.", "work_of_separation_J_per_m2": "The energy to part the interface into two relaxed slabs, with the film still strained.", "shortest_distance_across_A": "The shortest distance between an atom of the substrate and one of the film.", "interface_dipole_eV": "How far joining raises the film's levels against the substrate's, from where a common vacuum level puts them."}, "search": ["the learned potential PET-MAD, with D3's dispersion, relaxed 32 placings, and has a work of separation of 0.34 J/m² for this one", "NiBr₂ ends, before relaxing and in one cell of its face, in Br, Ni at 1.4 Å, Br at 2.8 Å", "AgInO₂ ends, before relaxing and in one cell of its face, in AgInO₂, AgInO₂ at 1.6 Å", "the potential has no spin, and was given Mg in place of Ni", "in the search, magnetic NiBr₂ kept its bulk's structure throughout"], "other_endings": [], "bonding": "shortest distance across 3.14 Å (In–Br, the film's atom first); contacts within 1.17 times their covalent radii and 0.7 Å of both atoms' shortest: none", "magnetism": ["bulk NiBr₂ is antiferromagnetic, with 1.5 µB on Ni, which came lowest from 4 collinear starts in VASP's r²SCAN before it was relaxed, by 5 meV for each magnetic atom; longer and non-collinear orders weren't tried, and the real crystal's may differ", "in our DFT code's spheres, which differ from VASP's, its magnetic atoms nearest the interface have 1.5 µB on Ni, against 1.5 µB on Ni at the bare face; inside the slab they have 1.5 µB on Ni", "NiBr₂'s cells are counted as magnetic ones, and its slab's moments needn't cancel", "NiBr₂'s spin–orbit shifts are for one arbitrary direction of its spins", "with spins started as in the bulk, the joined cell has 12.0 µB, and its parts 12.0"], "moments_of_the_structures_atoms_bohr_magnetons": [0.17, 1.53, 0.17, -0.17, -1.53, -0.17, 0.17, 1.52, 0.18, 0.17, 1.53, 0.17, -0.17, -1.53, -0.17, 0.17, 1.53, 0.18, 0.17, 1.53, 0.17, -0.17, -1.53, -0.17, 0.17, 1.53, 0.17, 0.17, 1.53, 0.17, -0.17, -1.53, -0.17, 0.17, 1.52, 0.16, 0.17, 1.53, 0.17, -0.17, -1.53, -0.17, 0.17, 1.51, 0.17, 0.17, 1.53, 0.17, -0.17, -1.53, -0.17, 0.17, 1.52, 0.16, 0.0, 0.0, 0.0, 0.0, -0.0, -0.0, 0.0, -0.0, 0.0, -0.0, 0.0, 0.0, -0.0, -0.0, -0.0, -0.0, 0.0, 0.0, 0.0, 0.0, 0.0, 0.0, 0.0, 0.0, 0.0, 0.0, 0.0, 0.0, 0.0, 0.0, 0.0, 0.0, 0.0, 0.0, 0.0, 0.0, 0.0, 0.0, 0.0, 0.0, 0.0, 0.0, 0.0, 0.0, 0.0, 0.0, 0.0, 0.0, 0.0, 0.0, 0.0, 0.0, 0.02, 0.0, 0.02, 0.02, 0.0, 0.0, -0.0, -0.0, -0.0, 0.0, 0.0, -0.0, 0.0, 0.0, 0.0, 0.0, -0.0, -0.0, 0.0, -0.0, 0.0, -0.0, 0.0, 0.0, 0.0, -0.0, 0.0, 0.0, 0.0, 0.0, 0.0, 0.0, 0.0, 0.0, 0.0, 0.0, 0.0, 0.0, 0.0, 0.0, 0.0, 0.0, 0.0, 0.0, 0.0, 0.0, 0.0, 0.0, 0.0, 0.0, 0.0, 0.0, 0.0, 0.0, 0.0, 0.0, 0.02, 0.0, 0.02, 0.02], "structure": {"cell_A": [[-7.286, 0.0, 0.0], [1.821, -9.464, 0.0], [0.0, 0.0, 53.76]], "symbols": "Br Ni Br Br Ni Br Br Ni Br Br Ni Br Br Ni Br Br Ni Br Br Ni Br Br Ni Br Br Ni Br Br Ni Br Br Ni Br Br Ni Br Br Ni Br Br Ni Br Br Ni Br Br Ni Br Br Ni Br Br Ni Br Ag In O O Ag In O O Ag In O O Ag In O O Ag In O O Ag In O O Ag In O O Ag In O O Ag In O O Ag In O O Ag In O O Ag In O O Ag In O O Ag In O O Ag In O O Ag In O O Ag In O O Ag In O O Ag In O O Ag In O O Ag In O O Ag In O O Ag In O O Ag In O O Ag In O O Ag In O O Ag In O O Ag In O O", "substrate_atoms": 54, "positions_from_the_learned_potential_A": [[-3.64, -6.31, 7.11], [-1.82, -5.26, 8.53], [-3.64, -4.21, 9.95], [-1.82, -5.26, 13.18], [-3.64, -4.21, 14.6], [-3.64, -6.31, 16.02], [-3.64, -4.21, 19.25], [-3.64, -6.31, 20.67], [-1.82, -5.26, 22.09], [-5.46, -3.15, 7.11], [-3.64, -2.1, 8.53], [-5.46, -1.05, 9.95], [-3.64, -2.1, 13.18], [-5.46, -1.05, 14.6], [-5.46, -3.15, 16.02], [-5.46, -1.05, 19.25], [-5.46, -3.15, 20.67], [-3.64, -2.1, 22.09], [0.0, -6.31, 7.11], [-5.46, -5.26, 8.53], [0.0, -4.21, 9.95], [-5.46, -5.26, 13.18], [0.0, -4.21, 14.6], [0.0, -6.31, 16.02], [0.0, -4.21, 19.25], [-0.0, -6.31, 20.67], [-5.46, -5.26, 22.09], [-1.82, -3.15, 7.11], [0.0, -2.1, 8.53], [-1.82, -1.05, 9.95], [0.0, -2.1, 13.18], [-1.82, -1.05, 14.6], [-1.82, -3.15, 16.02], [-1.82, -1.05, 19.25], [-1.82, -3.15, 20.67], [-0.0, -2.1, 22.09], [-1.82, -9.46, 7.11], [0.0, -8.41, 8.53], [-1.82, -7.36, 9.95], [0.0, -8.41, 13.18], [-1.82, -7.36, 14.6], [-1.82, -9.46, 16.02], [-1.82, -7.36, 19.25], [-3.64, 0.0, 20.67], [-0.0, -8.41, 22.09], [-5.46, -9.46, 7.11], [-3.64, -8.41, 8.53], [-5.46, -7.36, 9.95], [-3.64, -8.41, 13.18], [-5.46, -7.36, 14.6], [-5.46, -9.46, 16.02], [-5.46, -7.36, 19.25], [0.0, 0.0, 20.67], [-3.64, -8.41, 22.09], [-2.5, -0.78, 46.43], [-6.15, -0.79, 46.53], [-0.64, -1.71, 46.65], [0.18, -4.6, 46.65], [0.68, -7.89, 44.82], [-0.23, -3.16, 45.06], [-2.09, -4.17, 44.93], [-5.66, -2.15, 44.93], [-2.51, -0.79, 43.3], [-6.15, -0.79, 43.3], [-0.72, -1.85, 43.33], [0.26, -4.47, 43.33], [0.68, -7.89, 41.67], [-0.23, -3.16, 41.67], [-2.08, -4.2, 41.67], [-5.66, -2.12, 41.67], [-2.51, -0.79, 40.0], [-6.15, -0.79, 40.0], [-0.72, -1.83, 40.0], [0.26, -4.48, 40.0], [0.68, -7.89, 38.34], [-0.23, -3.16, 38.34], [-2.08, -4.2, 38.34], [-5.66, -2.12, 38.34], [-2.51, -0.79, 36.67], [-6.15, -0.79, 36.67], [-0.72, -1.83, 36.67], [0.26, -4.48, 36.67], [0.68, -7.89, 35.01], [-0.23, -3.16, 35.01], [-2.08, -4.2, 35.01], [-5.66, -2.12, 35.01], [-2.51, -0.79, 33.34], [-6.15, -0.79, 33.34], [-0.72, -1.83, 33.34], [0.26, -4.48, 33.34], [0.68, -7.89, 31.67], [-0.23, -3.16, 31.67], [-2.08, -4.2, 31.68], [-5.66, -2.12, 31.67], [-2.51, -0.79, 30.01], [-6.15, -0.79, 30.01], [-0.72, -1.83, 30.01], [0.26, -4.48, 30.01], [0.68, -7.88, 28.36], [-0.24, -3.16, 28.37], [-2.09, -4.21, 28.35], [-5.67, -2.1, 28.35], [-2.52, -0.78, 26.85], [-6.17, -0.78, 26.64], [-0.74, -1.8, 26.75], [0.25, -4.5, 26.73], [0.62, -7.87, 25.24], [-0.23, -3.13, 25.14], [-2.01, -4.05, 25.06], [-5.73, -2.21, 25.07], [-5.24, -5.51, 46.43], [-1.6, -5.53, 46.53], [-3.37, -6.45, 46.65], [-2.56, -9.33, 46.65], [-3.88, -3.15, 44.82], [-2.97, -7.89, 45.06], [-4.82, -8.9, 44.93], [-1.11, -6.88, 44.93], [-5.24, -5.52, 43.3], [-1.6, -5.52, 43.3], [-3.45, -6.58, 43.33], [-2.47, -9.2, 43.33], [-3.87, -3.16, 41.67], [-2.96, -7.89, 41.67], [-4.81, -8.93, 41.67], [-1.11, -6.85, 41.67], [-5.24, -5.53, 40.0], [-1.6, -5.52, 40.0], [-3.45, -6.56, 40.0], [-2.48, -9.21, 40.0], [-3.87, -3.16, 38.34], [-2.96, -7.89, 38.34], [-4.81, -8.93, 38.34], [-1.11, -6.85, 38.34], [-5.24, -5.53, 36.67], [-1.6, -5.52, 36.67], [-3.45, -6.56, 36.67], [-2.48, -9.21, 36.67], [-3.87, -3.16, 35.01], [-2.96, -7.89, 35.01], [-4.81, -8.93, 35.01], [-1.11, -6.85, 35.01], [-5.24, -5.53, 33.34], [-1.6, -5.52, 33.34], [-3.45, -6.56, 33.34], [-2.48, -9.21, 33.34], [-3.87, -3.16, 31.67], [-2.96, -7.89, 31.67], [-4.81, -8.93, 31.68], [-1.11, -6.85, 31.67], [-5.24, -5.53, 30.01], [-1.6, -5.52, 30.01], [-3.45, -6.56, 30.01], [-2.48, -9.21, 30.01], [-3.88, -3.15, 28.36], [-2.96, -7.88, 28.37], [-4.82, -8.93, 28.37], [-1.11, -6.83, 28.34], [-5.26, -5.52, 26.85], [-1.62, -5.51, 26.6], [-3.47, -6.53, 26.75], [-2.48, -9.23, 26.73], [-3.87, -3.12, 25.23], [-3.01, -7.88, 25.14], [-4.8, -8.8, 25.1], [-1.24, -6.95, 25.02]], "relaxed_positions_A": [[-3.64, -6.31, 7.11], [-1.82, -5.26, 8.53], [-3.64, -4.21, 9.95], [-1.82, -5.26, 13.18], [-3.64, -4.21, 14.6], [-3.64, -6.31, 16.02], [-3.65, -4.2, 19.27], [-3.63, -6.3, 20.68], [-1.82, -5.27, 22.1], [-5.46, -3.15, 7.11], [-3.64, -2.1, 8.53], [-5.46, -1.05, 9.95], [-3.64, -2.1, 13.18], [-5.46, -1.05, 14.6], [-5.46, -3.15, 16.02], [-5.48, -1.06, 19.29], [-5.46, -3.16, 20.71], [-3.64, -2.1, 22.11], [0.0, -6.31, 7.11], [-5.46, -5.26, 8.53], [0.0, -4.21, 9.95], [-5.46, -5.26, 13.18], [0.0, -4.21, 14.6], [0.0, -6.31, 16.02], [0.01, -4.21, 19.28], [-0.01, -6.31, 20.7], [-5.46, -5.26, 22.15], [-1.82, -3.15, 7.11], [0.0, -2.1, 8.53], [-1.82, -1.05, 9.95], [0.0, -2.1, 13.18], [-1.82, -1.05, 14.6], [-1.82, -3.15, 16.02], [-1.82, -1.06, 19.26], [-1.83, -3.17, 20.69], [-0.02, -2.11, 22.12], [-1.82, -9.46, 7.11], [0.0, -8.41, 8.53], [-1.82, -7.36, 9.95], [0.0, -8.41, 13.18], [-1.82, -7.36, 14.6], [-1.82, -9.46, 16.02], [-1.81, -7.36, 19.26], [-3.63, -0.0, 20.67], [0.01, -8.42, 22.11], [-5.46, -9.46, 7.11], [-3.64, -8.41, 8.53], [-5.46, -7.36, 9.95], [-3.64, -8.41, 13.18], [-5.46, -7.36, 14.6], [-5.46, -9.46, 16.02], [-5.46, -7.36, 19.28], [-0.02, 0.01, 20.68], [-3.62, -8.41, 22.1], [-2.51, -0.78, 46.42], [-6.15, -0.79, 46.53], [-0.64, -1.71, 46.64], [0.17, -4.59, 46.64], [0.68, -7.88, 44.81], [-0.24, -3.15, 45.06], [-2.09, -4.17, 44.93], [-5.66, -2.14, 44.93], [-2.51, -0.78, 43.3], [-6.15, -0.79, 43.3], [-0.72, -1.84, 43.33], [0.25, -4.46, 43.33], [0.68, -7.89, 41.66], [-0.23, -3.15, 41.66], [-2.09, -4.19, 41.66], [-5.67, -2.11, 41.66], [-2.51, -0.79, 40.0], [-6.15, -0.79, 40.0], [-0.72, -1.83, 40.0], [0.25, -4.48, 40.0], [0.68, -7.89, 38.33], [-0.23, -3.15, 38.33], [-2.09, -4.19, 38.33], [-5.67, -2.11, 38.33], [-2.51, -0.79, 36.67], [-6.15, -0.79, 36.67], [-0.72, -1.83, 36.67], [0.25, -4.48, 36.67], [0.68, -7.89, 35.0], [-0.23, -3.15, 35.0], [-2.09, -4.19, 35.0], [-5.67, -2.11, 35.0], [-2.51, -0.79, 33.34], [-6.15, -0.79, 33.33], [-0.72, -1.83, 33.34], [0.25, -4.48, 33.33], [0.68, -7.89, 31.67], [-0.23, -3.15, 31.67], [-2.09, -4.19, 31.67], [-5.67, -2.11, 31.67], [-2.51, -0.79, 30.0], [-6.15, -0.79, 30.0], [-0.72, -1.83, 30.0], [0.25, -4.48, 30.0], [0.67, -7.88, 28.35], [-0.24, -3.16, 28.37], [-2.1, -4.21, 28.33], [-5.67, -2.1, 28.34], [-2.52, -0.78, 26.82], [-6.16, -0.78, 26.63], [-0.74, -1.8, 26.73], [0.25, -4.5, 26.71], [0.62, -7.87, 25.26], [-0.23, -3.13, 25.13], [-2.01, -4.06, 25.03], [-5.73, -2.2, 25.05], [-5.24, -5.51, 46.42], [-1.6, -5.52, 46.53], [-3.37, -6.44, 46.64], [-2.56, -9.33, 46.64], [-3.88, -3.15, 44.81], [-2.97, -7.88, 45.06], [-4.83, -8.9, 44.93], [-1.11, -6.87, 44.93], [-5.24, -5.52, 43.3], [-1.6, -5.52, 43.3], [-3.46, -6.57, 43.33], [-2.48, -9.2, 43.33], [-3.88, -3.16, 41.66], [-2.97, -7.89, 41.66], [-4.82, -8.93, 41.66], [-1.11, -6.85, 41.66], [-5.24, -5.52, 40.0], [-1.6, -5.52, 40.0], [-3.45, -6.56, 40.0], [-2.48, -9.21, 40.0], [-3.88, -3.16, 38.33], [-2.97, -7.89, 38.33], [-4.82, -8.93, 38.33], [-1.11, -6.85, 38.33], [-5.24, -5.52, 36.67], [-1.6, -5.52, 36.67], [-3.45, -6.56, 36.67], [-2.48, -9.21, 36.67], [-3.88, -3.16, 35.0], [-2.97, -7.89, 35.0], [-4.82, -8.93, 35.0], [-1.11, -6.85, 35.0], [-5.24, -5.52, 33.34], [-1.6, -5.52, 33.33], [-3.45, -6.56, 33.34], [-2.48, -9.21, 33.33], [-3.88, -3.16, 31.67], [-2.97, -7.89, 31.67], [-4.82, -8.93, 31.67], [-1.11, -6.85, 31.67], [-5.24, -5.52, 30.0], [-1.6, -5.52, 30.0], [-3.45, -6.56, 30.0], [-2.48, -9.21, 30.0], [-3.88, -3.15, 28.35], [-2.97, -7.88, 28.37], [-4.83, -8.93, 28.35], [-1.11, -6.82, 28.32], [-5.26, -5.51, 26.82], [-1.61, -5.51, 26.6], [-3.48, -6.53, 26.73], [-2.48, -9.22, 26.71], [-3.88, -3.13, 25.25], [-3.01, -7.88, 25.13], [-4.8, -8.8, 25.08], [-1.24, -6.94, 25.0]], "largest_force_eV_per_A": 0.051}, "run_times": ["structure search with the learned potential PET-MAD and D3 (166 atoms): 188 s on 16 vCPUs (Intel Xeon).", "r²SCAN+rVV10 potentials and edges of a bulk crystal in our DFT code, 2 runs (4 to 6 atoms): 7 to 11 s each on 16 vCPUs (Intel Xeon).", "HSE06 band edges of a bulk crystal in our DFT code, 2 runs (4 to 6 atoms): 6 to 20 s each on 16 vCPUs (AMD EPYC, Intel Xeon).", "r²SCAN+rVV10 relaxation of a slab in our DFT code, 3 runs (54 to 166 atoms): 23 to 773 s each on 16 vCPUs (Intel Xeon).", "r²SCAN+rVV10 single point of a slab in our DFT code, 3 runs (54 to 166 atoms): 23 to 805 s each on 16 vCPUs (Intel Xeon)."]}